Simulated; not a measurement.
{"formula": "Fr2Cu2TiS4", "space_group": "P4_2/mcm", "property": "Bader charges", "method": {"name": "r²SCAN+rVV10, with Bader's analysis of the density", "program": "our DFT code", "known_error": "In our tests on over 100 crystals, our DFT code's and VASP's mean charges of an element differed by 0.01 e in the median, and by about 0.3 e at most, in perchlorates, where our DFT code's match a calculation with all the electrons."}, "notes": ["A Bader charge is not an oxidation state: in a salt it's usually smaller, and in an alloy it also counts how the atoms share the space.", "Our own script averages the atoms' charges, and gives any maximum of the density on a bond between two like atoms of a non-metal or metalloid to those atoms.", "The values leave out spin–orbit coupling.", "The remaining notes are on the crystal's structure and ground state.", "Nearly all the compounds of Fr from which the hull is built are copies of like elements' compounds, so a missing competing phase is likelier than usual.", "r²SCAN+rVV10 puts Cu's and Ag's filled d levels too high, so such a compound's gap is typically 0.6 to 1.1 eV too narrow, and can close."], "values": {"mean_charges_e": {"Fr": 0.81, "Cu": 0.48, "Ti": 1.71, "S": -1.07}, "mean_basin_volumes_Å3": {"Fr": 36.6, "Cu": 14.2, "Ti": 9.7, "S": 28.3}}, "structure": {"cell": {"a": 5.654, "c": 14.046}, "sites": [["Fr", "4i", 0.2594, 0.2594, 0], ["Cu", "4e", 0, 0.5, 0.25], ["Ti", "2b", 0, 0, 0.25], ["S", "8o", 0.2384, 0.2384, 0.3384]], "relaxed_in": "r²SCAN+rVV10", "starting_structure": "a guess, made by putting other elements into another crystal's structure, with its cell estimated from like compounds, by learned potentials and a fit to DFT's volumes"}, "ground_state": {"method": "r²SCAN+rVV10", "program": "our DFT code", "energy_above_hull_meV_per_atom": 0, "magnetic_order": "none"}, "run_times": {"this_property": ["Our DFT code, r²SCAN+rVV10 single point with Bader charges (18 atoms, 100 k-points): 1.7 min on 4 vCPUs (Intel Xeon)."]}}